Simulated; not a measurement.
{"series": "Adsorption of the methylaluminium chlorides on Si(111), with one Cl on each top Si atom", "what_changes": "the number of Cl", "about": "These values are gathered from the members' own records, and the series may have further members that aren't given here. A pair of members is compared in the methods that have both. The methods disagree on it if two put it in opposite orders, each by more than any stated margin, and it's otherwise too close to tell if one is within that margin. Signs are counted likewise. A percentage is null where the mean size is within the margin. Agreement between methods doesn't show that they're right.", "quantities": [{"quantity": "adsorption energy, in eV", "methods_and_checks": ["Plane-wave PAW DFT, with one adsorbate in a periodic slab's cell. A learned potential proposed the poses, r²SCAN+rVV10 relaxed the best, and the other functionals took its lowest structure, which they relaxed again on metals and left as it was elsewhere, so another form may be lower in them. Each value is for the lowest structure found in which the adsorbate stays whole, counted from the clean slab and the free adsorbate, and is negative for binding. A member that reacted in every start, or in effect in its lowest structure, is missing. Reactions weren't searched for and no barrier was calculated, so a member with no remark on a lower product may be only metastable too. Members can also differ in their cell, as each one's coverage shows, and unlike surfaces in their slab's thickness and in how fully they're ended."], "members": [{"member": "AlMe3", "note": "0.9 per nm²; no bond to the surface; counted from the monomer, though its vapour can be largely dimers; the search also met a lower product of a reaction, at -1.47 eV in r²SCAN+rVV10; its class is unchecked against measurements", "r²SCAN+rVV10": -0.38, "rev-vdW-DF2": -0.34, "RPBE-D3": -0.34, "HSE06-D3": -0.41, "ωB97M-V": -0.42}, {"member": "AlMe2Cl", "note": "0.9 per nm²; no bond to the surface; counted from the monomer, though its vapour can be largely dimers; its class is unchecked against measurements", "r²SCAN+rVV10": -0.38, "rev-vdW-DF2": -0.35, "RPBE-D3": -0.34, "HSE06-D3": -0.43, "ωB97M-V": -0.43}, {"member": "AlCl3", "note": "0.9 per nm²; no bond to the surface; counted from the monomer, though its vapour can be largely dimers; its class is unchecked against measurements", "r²SCAN+rVV10": -0.36, "rev-vdW-DF2": -0.32, "RPBE-D3": -0.3, "HSE06-D3": -0.43, "ωB97M-V": -0.41}], "agreement": {"margin": 0.05, "all methods": {"on_each_member's_sign": {"agree": 3, "disagree": 0}, "on_each_pair's_order": {"agree": 0, "disagree": 0, "too_close_to_tell": 3}}, "rev-vdW-DF2 against r²SCAN+rVV10": {"on_each_member's_sign": {"agree": 3, "disagree": 0}, "on_each_pair's_order": {"agree": 0, "disagree": 0, "too_close_to_tell": 3}, "mean_difference": 0.0367, "mean_absolute_difference_as_percent_of_the_mean_size": 9.8, "mean_absolute_difference_in_changes_between_members_as_percent_of_their_mean_size": null}, "RPBE-D3 against r²SCAN+rVV10": {"on_each_member's_sign": {"agree": 3, "disagree": 0}, "on_each_pair's_order": {"agree": 0, "disagree": 0, "too_close_to_tell": 3}, "mean_difference": 0.0467, "mean_absolute_difference_as_percent_of_the_mean_size": 12.5, "mean_absolute_difference_in_changes_between_members_as_percent_of_their_mean_size": null}, "HSE06-D3 against r²SCAN+rVV10": {"on_each_member's_sign": {"agree": 3, "disagree": 0}, "on_each_pair's_order": {"agree": 0, "disagree": 0, "too_close_to_tell": 3}, "mean_difference": -0.05, "mean_absolute_difference_as_percent_of_the_mean_size": 13.4, "mean_absolute_difference_in_changes_between_members_as_percent_of_their_mean_size": null}, "ωB97M-V against r²SCAN+rVV10": {"on_each_member's_sign": {"agree": 3, "disagree": 0}, "on_each_pair's_order": {"agree": 0, "disagree": 0, "too_close_to_tell": 3}, "mean_difference": -0.0467, "mean_absolute_difference_as_percent_of_the_mean_size": 12.5, "mean_absolute_difference_in_changes_between_members_as_percent_of_their_mean_size": null}}}]}